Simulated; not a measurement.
{"property": "nucleation of a metal on a surface: a small cluster, flat against heaped", "metal": "Re", "atoms": 4, "substrate": "monolayer WSe₂", "series": ["Re clusters on monolayer WSe₂, by the number of atoms", "Clusters of 4 atoms on monolayer WSe₂, by the metal", "Clusters of 4 Re atoms, by the substrate"], "slab": "It's one free-standing layer. Its cell has 48 atoms.", "method": "Plane-wave PAW DFT, with a dipole correction, a 2×2 k-mesh and 0.03 eV of Gaussian smearing, from which the energies are extrapolated to none. r²SCAN+rVV10 (cutoff 450 eV) chose the structures. PBEsol (420 eV) and rev-vdW-DF2 (420 eV) relaxed those again wherever they give a value, with no wider search. Each of these has its own lattice constant. HSE06+D3(BJ) (420 eV) gives single points on r²SCAN+rVV10's structures. In the DFT code each final energy had a search for lower electronic states with collinear spins, which doesn't try every magnetic order. There is no spin–orbit, zero-point or thermal term, and no vibrations were calculated. The free atom is in each method's lowest state, which needn't be the real atom's.", "search": "The learned potentials PET-MAD-S v1.6.0 and PET-OMat-S v1.0.0 (with D3) and a third one relaxed 450 random, grown and altered starts, and any that split or came within 4.3 Å of its periodic image was dropped. r²SCAN+rVV10 at 450 eV on a 1×1 k-mesh shifted off Γ began to relax 12 of their low structures, and went on with 5, of which 2 had the full settings. A potential also chose some of the relaxations' steps, but every structure here ends on DFT's own forces (at most 0.06 eV/Å, or 0.08 in the other relaxed methods).", "definitions": "A cluster is heaped if an atom sits on top of others, or stands over 1.2 Å above one and clearly further from the slab, so an upright one counts. Any other is called flat, and can be tilted, puckered or even three-dimensional. Either may be a saddle. One under which a bond of the slab has parted counts apart, as reacted. Reactions, alloying and defects weren't searched for. But for their difference, the energies are of the lower of flat and heaped, and a positive binding is a gain.", "known_errors": "This method missed our own marks against measurements. In r²SCAN+rVV10, dimers' binding on metals had a median error of 47% (0.09 eV; always guessing the measured median gives 34%), too strong in 6 of 14, with the right sign in 10 of 11 changes over 0.1 eV. Lone atoms' binding, nearly all on metals, had a median error of 26% (0.53 eV; always guessing the measured median gives 15%), too strong in 21 of 26, with the right sign in 48 of 62 changes over 0.1 eV. Whether the flat cluster of six is the lower gave the observed wetting in 50 of 59 pairs, and wrongly said 'wets' in 9 and 'does not wet' in 0, while guessing that metals alone are wetted gets 50. No nitride, silica or passivated face was among these. A search of twice the effort from another seed, on 25 random pairs of this sort, ended over 0.1 eV lower for 8 of 129 structures and as much higher for 1 (by at most 1.2 eV, or 11% of that one's binding against free atoms). It found 6 forms that the first hadn't, and missed 3. With a denser mesh (and a metal one layer thicker) or a wider sheet, the binding per atom of 12 clusters of four against free atoms moved by at most 0.09 eV (2%). Heaped less flat moved by at most 0.11 eV (10% of its mean size), but for one case whose new search missed the lowest heap, by 2.0 eV.", "doubts": ["Some of these results are doubtful; see the notes after them."], "energies_eV": {"heaped less flat, for the whole cluster (positive if flat is lower)": {"r²SCAN+rVV10": -0.4, "PBEsol": -0.86, "rev-vdW-DF2": -0.58, "HSE06+D3(BJ)": -0.13}, "binding per atom, against lone adatoms": {"r²SCAN+rVV10": 2.93, "PBEsol": 3.17, "rev-vdW-DF2": 3.17, "HSE06+D3(BJ)": 2.59}, "binding of the last atom, against a lone adatom": {"r²SCAN+rVV10": 4.29, "PBEsol": 4.69, "rev-vdW-DF2": 4.47}, "energy per atom over the bulk metal": {"r²SCAN+rVV10": 4.23, "PBEsol": 4.1, "rev-vdW-DF2": 3.97}, "binding per atom, against free atoms": {"r²SCAN+rVV10": 3.73, "PBEsol": 4.68, "rev-vdW-DF2": 4.11, "HSE06+D3(BJ)": 3.37}, "binding against two clusters, of 2 and 2 atoms": {"r²SCAN+rVV10": 4.39, "PBEsol": 4.96, "rev-vdW-DF2": 4.48, "HSE06+D3(BJ)": 3.64}}, "agreement_on_the_sign": {"heaped less flat, for the whole cluster (positive if flat is lower)": "all 4 methods agree", "binding per atom, against lone adatoms": "all 4 methods agree"}, "structures_in_r²SCAN+rVV10": {"surface_cell_ang": [[13.2, 0.0], [6.6, 11.43]], "flat": {"shape": "planar", "raised_atoms": 0, "distances_between_neighbours_ang": [2.28, 2.28, 2.28, 2.29, 3.12, 3.33], "each_atom's_nearest_in_the_slab_ang": ["Se 2.45", "Se 2.58", "Se 2.60", "Se 2.48"], "heights_over_the_clean_slab's_highest_atom_but_H_ang": [2.37, 2.37, 2.39, 2.39], "largest_move_of_a_slab_atom_but_H_ang": 0.11, "bader_charge_e": 0.62, "atoms'_Hirshfeld_moments_muB": [0.7, -0.9, -0.9, 1.0], "moment_of_the_cell_muB": 0.0, "highest_filled_and_lowest_empty_level_on_the_mesh_from_the_vacuum_eV": [-4.24, -3.92], "binding_within_the_cluster_lifted_off_and_frozen_eV": 11.75, "binding_of_that_frozen_cluster_to_the_slab_eV": 2.78, "distance_to_its_periodic_image_ang": 10.1, "atoms_from_its_middle_ang": ["Re -0.78 -1.35 -0.01", "Re -1.44 0.84 -0.01", "Re 1.44 -0.84 0.01", "Re 0.79 1.35 0.01"], "nearest_slab_atoms_ang": ["Se -0.87 -1.52 -2.45", "Se 0.87 1.48 -2.46", "Se -2.42 1.38 -2.34", "Se 2.43 -1.42 -2.32"]}, "heaped": {"shape": "three-dimensional", "raised_atoms": 2, "distances_between_neighbours_ang": [2.21, 2.29, 2.3, 2.69, 2.73, 2.81], "each_atom's_nearest_in_the_slab_ang": ["Se 2.36, Se 2.53, Se 2.53", "Se 2.42, Se 2.43, Se 2.66", "Se 3.35", "Se 3.87"], "heights_over_the_clean_slab's_highest_atom_but_H_ang": [1.46, 1.53, 3.2, 3.46], "largest_move_of_a_slab_atom_but_H_ang": 0.23, "bader_charge_e": 0.63, "atoms'_Hirshfeld_moments_muB": [0.3, 0.2, 1.1, 0.0], "moment_of_the_cell_muB": 2.0, "highest_filled_and_lowest_empty_level_on_the_mesh_from_the_vacuum_eV": [-3.89, -3.64], "binding_within_the_cluster_lifted_off_and_frozen_eV": 11.06, "binding_of_that_frozen_cluster_to_the_slab_eV": 3.86, "distance_to_its_periodic_image_ang": 10.5, "atoms_from_its_middle_ang": ["Re 0.62 1.15 -0.95", "Re -0.89 -1.08 -0.88", "Re 1.22 -0.23 0.79", "Re -0.95 0.15 1.05"], "nearest_slab_atoms_ang": ["Se 0.83 -0.60 -2.52", "Se -2.69 -0.42 -2.37", "Se -1.05 2.45 -2.35", "Se 2.35 2.40 -2.31", "Se -0.98 -3.30 -2.34", "W 0.66 1.46 -4.06", "W -1.01 -1.41 -4.09"]}}, "states_in_HSE06+D3(BJ)": {"flat": {"moment_of_the_cell_muB": 0.0, "highest_filled_and_lowest_empty_level_on_the_mesh_from_the_vacuum_eV": [-4.2, -3.66]}, "heaped": {"moment_of_the_cell_muB": 2.0, "highest_filled_and_lowest_empty_level_on_the_mesh_from_the_vacuum_eV": [-3.95, -3.39]}, "clean slab": {"band_edges_from_the_vacuum_on_a_3x3_mesh_through_Gamma_eV": [-5.48, -3.44]}, "D3's_part_of_heaped_less_flat_which_can_jump_with_coordination_eV": 0.48}, "lone_adatom": {"binding_against_the_free_atom_eV": {"r²SCAN+rVV10": 0.8, "PBEsol": 1.51, "rev-vdW-DF2": 0.94, "HSE06+D3(BJ)": 0.78}, "in_r²SCAN+rVV10": {"each_atom's_nearest_in_the_slab_ang": ["Se 2.34, Se 2.35, Se 2.40, W 2.68"], "heights_over_the_clean_slab's_highest_atom_but_H_ang": [1.1], "largest_move_of_a_slab_atom_but_H_ang": 0.41, "bader_charge_e": 0.35, "atoms'_Hirshfeld_moments_muB": [2.1], "moment_of_the_cell_muB": 3.0, "highest_filled_and_lowest_empty_level_on_the_mesh_from_the_vacuum_eV": [-4.64, -3.86]}}, "free_atom's_unpaired_electrons": {"r²SCAN+rVV10": 5.0, "PBEsol": 5.0, "rev-vdW-DF2": 5.0, "HSE06+D3(BJ)": 5.0}, "bulk_metal_cohesive_energy_eV": {"r²SCAN+rVV10": 7.96, "PBEsol": 8.79, "rev-vdW-DF2": 8.08}, "clean_slab_in_r²SCAN+rVV10": {"band_edges_from_the_vacuum_on_a_3x3_mesh_through_Gamma_eV": [-5.35, -3.64]}, "other_runs": "Those of the lone adatom, the clean slab and the other references are in this pair's record of two atoms, and each smaller cluster's in its own.", "notes_on_the_results": {"doubts": ["With 1, 2 and 3 Re a reacted structure lies lower in r²SCAN+rVV10, so the intact ones that the energies use are only metastable."]}, "run_times": ["relaxations with a learned potential, and not DFT, 4 runs (52 atoms): 1 to 8 s each on one shared H100.", "search for a cluster's structures on the learned potential PET-MAD-S v1.6.0 (52 atoms): 132 s on 8 vCPUs (Intel Xeon).", "search for a cluster's structures on the learned potential PET-OMat-S v1.0.0 (52 atoms): 190 s on 8 vCPUs (Intel Xeon).", "r²SCAN+rVV10 points of a first look at a cluster, in the DFT code, 8 runs (52 atoms): 267 to 624 s each on 8 vCPUs (AMD EPYC, AMD EPYC 9755, Intel Xeon).", "r²SCAN+rVV10 points of a first look at a cluster (first steps chosen on PET-OMat-S v1.0.0, corrected to them), in the DFT code, 2 runs (52 atoms): 483 to 990 s each on 8 vCPUs (AMD EPYC 9755, Intel Xeon).", "r²SCAN+rVV10 points of a first look at a cluster (first steps chosen on PET-MAD-S v1.6.0, corrected to them), in the DFT code, 2 runs (52 atoms): 365 to 394 s each on 8 vCPUs (AMD EPYC, AMD EPYC 9755).", "r²SCAN+rVV10 points that relax a cluster (first steps chosen on PET-MAD-S v1.6.0, corrected to them), in the DFT code (52 atoms): 284 s on 8 vCPUs (Intel Xeon).", "r²SCAN+rVV10 points that relax a cluster, in the DFT code, 3 runs (52 atoms): 141 to 498 s each on 8 vCPUs (AMD EPYC, Intel Xeon).", "r²SCAN+rVV10 points that relax a cluster (first steps chosen on PET-OMat-S v1.0.0, corrected to them), in the DFT code (52 atoms): 63 s on 8 vCPUs (AMD EPYC).", "r²SCAN+rVV10 points that relax a cluster, with the search for lower states (first steps chosen on PET-MAD-S v1.6.0, corrected to them), in the DFT code (52 atoms): 1,975 s on 16 vCPUs (AMD EPYC).", "r²SCAN+rVV10 points that relax a cluster, with the search for lower states, in the DFT code (52 atoms): 721 s on 16 vCPUs (Intel Xeon).", "PBEsol points that relax a cluster, with the search for lower states (first steps chosen on PET-MAD-S v1.6.0, corrected to them), in the DFT code (52 atoms): 447 s on 16 vCPUs (AMD EPYC).", "rev-vdW-DF2 points that relax a cluster, with the search for lower states (first steps chosen on PET-MAD-S v1.6.0, corrected to them), in the DFT code (52 atoms): 566 s on 16 vCPUs (Intel Xeon).", "HSE06+D3(BJ) single point of a cluster on its slab, with the search for lower states, in the DFT code, 2 runs (52 atoms): 1,341 to 2,597 s each on 32 vCPUs (AMD EPYC, Intel Xeon).", "r²SCAN+rVV10 single points of a cluster lifted off its slab, with the search for lower states, in the DFT code, 2 runs (4 atoms): 462 to 481 s each on 8 vCPUs (Intel Xeon).", "PBEsol points that relax a cluster, with the search for lower states, in the DFT code (52 atoms): 387 s on 16 vCPUs (AMD EPYC).", "rev-vdW-DF2 points that relax a cluster, with the search for lower states, in the DFT code (52 atoms): 784 s on 16 vCPUs (Intel Xeon)."]}